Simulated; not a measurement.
{"reaction": "Zr(NH2)2Cl2 + NH3 → Zr(NH2)3Cl + HCl", "what": "Protolysis in the gas: the NH2 of NH3 takes the place of Cl on Zr, and that leaves with its H.", "about": "One reaction of two uncharged molecules in the gas. The first is a precursor for atomic layer or chemical vapour deposition, a fragment of one or the product of its earlier exchanges, and the other a co-reactant, etchant, by-product or radical that it may meet. Such reactions run where doses overlap, and are only analogues of those on a surface. The reaction was listed by rule, so the same pair may react faster in another way, and its molecules may never have been made. Each is taken as a monomer, though some, such as BH3 and many of Al's, dimerise. Formulas show which atoms are joined, and no multiple bonds.", "method": {"program": "PySCF 2.15.1, in Gaussian basis sets with density fitting. Elements beyond Kr have scalar-relativistic core potentials, and lighter ones no relativity.", "search": "The learned potential OrbMol-v2 searched each molecule's shapes, conformers and spins. It sought the path from random guesses with the bonds half made, and by drawing the free molecules together, and followed each saddle down on both sides. Isomers of one complex are taken to interconvert freely.", "structures": "The lowest few forms of each molecule and the lowest path's saddles were relaxed in ωB97X-D3(BJ), in def2-TZVP with def2-SVP on C and H. So were that path's intermediates, and the reactants' complex and the deepest one where the potential binds them by over 34 kJ/mol, in one whole spin. That functional also gave the harmonic vibrations (by finite differences), the dipoles, the Mayer bond orders and the Hirshfeld charges, whose free atoms are spherical, spin-restricted Hartree–Fock ones.", "energies": "Single points on those structures in def2-TZVPD, with no counterpoise correction. ωB97M-V is the main method, and each molecule has the spin that is lowest in it. Open shells are unrestricted, and so is a singlet saddle, pair's complex or molecule with a partly filled d shell, where ωB97X-D3(BJ) finds that lower. Those states were tested for stability only in that functional, from which the others start. The d⁰ molecules of Cr, Ru and Os were tested too, unless a doubt says otherwise, but are taken as open shells only where all four functionals prefer that by 8 kJ/mol or more, since exact exchange favours it. Other singlet molecules are restricted and untested. r²SCAN has no exact exchange, and usually puts barriers too low. Spin–orbit coupling is left out, but for the levels of free O, OH and halogen atoms, which are from separate first-order PBE0 runs in our DFT code.", "CCSD(T)": "On restricted Hartree–Fock orbitals with a frozen core, in def2-TZVPP, plus MP2's change on going to def2-QZVPP. It isn't extrapolated to a complete basis. Transition metals' outer s and p shells, and the d shells of Ga to Br and In to I, are correlated in these valence bases with no counterpoise correction, which overbinds their saddles and complexes (by up to 26 kJ/mol, or 39%, in a few tests in MP2).", "thermal_terms": "Ideal gases at 1 bar, of rigid rotors with unscaled harmonic vibrations, each in one conformer. The entropy of modes under about 100 cm⁻¹ is damped by Grimme's formula. All the methods share these terms.", "rates": "Transition-state theory from the free reactants over each saddle, with Eckart's tunnelling. That is in series with their meeting, as hard spheres 5 Å across, and with the products' parting, by detailed balance with such a meeting (or for a single product, with its falling apart at kT/h). They're forward rates, in the limit of high pressure, with any complex in a steady state. An error of 10 kJ/mol changes one eightfold at 300 °C. The shared entropies' error can be tenfold too, and isn't in the spread."}, "known_errors": ["Against measurements on small molecules, ωB97M-V missed three of our five marks. Its reaction enthalpies are off by 7 kJ/mol on average (8%) in 27 cases with no transition metal, which passed, and by 20 (24%) in 14 with one, which missed. Its 16 rates of abstraction are off threefold on average, which passed. Its 12 other rates are off twentyfold, and their changes between like cases by 106%, which missed. The worst are its only two of transition metals: Ti(NMe2)4 with NH3 is ten million times too slow, for no known reason, and Fe(CO)4 with H2, which changes spin, 20,000 times too fast. Its 20 activation energies are off by 7 kJ/mol (42%), which missed. In that order CCSD(T), which lacks that Ti case, is off by 6%, 16%, elevenfold, eightfold and 21%. Four more cases have no calculated rate. Nearly all the rates are of silanes and germanes, and none is of Mo, W, Ru, Rh or Ir, nor of an exchange between centres, a silylation, an addition to an oxo or a transfer of O.", "In 47 random cases with a rate, most of them small, a separate search from other random starts gave one over ten times higher in 1 (2%), by 300,000 times, and over ten times lower in 2.", "DFT refines only the potential's lowest saddle for a stage, unless that fails. "], "molecules": {"Zr(NH2)2Cl2": {"spin": "singlet", "reacting_bonds": ["Zr–Cl 2.36 Å, order 1.01"], "charges_e": ["Zr +0.71"], "dipole_D": 3.44, "symmetry_number": 1}, "NH3": {"spin": "singlet", "reacting_bonds": ["H–N 1.01 Å, order 1.00"], "dipole_D": 1.7, "symmetry_number": 3}, "Zr(NH2)3Cl": {"spin": "singlet", "reacting_bonds": ["Zr–N 2.03 Å, order 1.04"], "charges_e": ["Zr +0.74"], "dipole_D": 2.96, "symmetry_number": 3}, "HCl": {"spin": "singlet", "reacting_bonds": ["H–Cl 1.28 Å, order 0.99"], "dipole_D": 1.26, "symmetry_number": 1}}, "reaction_enthalpy_at_298_K_kJ_mol": {"ωB97M-V": 92.6, "PW6B95-D3(BJ)": 97.7, "PBE0-D3(BJ)": 97.1, "r²SCAN-D4": 98.0, "CCSD(T)": 92.8, "range": "5.4 kJ/mol, 6% of their mean size", "signs": "agree"}, "of_which_zero_point_kJ_mol": -10.3, "reaction_entropy_at_298_K_J_mol_K": -7.8, "ωB97M-V_reaction_free_energy_at_1_bar_kJ_mol": {"100 °C": 95.3, "200 °C": 95.3, "300 °C": 95.1, "400 °C": 94.7}, "paths": [{"whole_spin": "singlet", "tries": 76, "path": "The lowest found. A lower one may exist.", "stages": [{"no_barrier": "On the potential the free products can fall together into the reactants' complex with no barrier. ωB97X-D3(BJ) single points at 21 places on that approach, from +0 to -203 kJ/mol over those molecules in their lowest spins, show none over 4 kJ/mol, though one between two of them wouldn't show, and that functional and basis tend to bind more than ωB97M-V does."}], "lowest_complexes_found": [{"what": "the reactants' complex", "enthalpy_over_the_free_reactants_at_298_K_kJ_mol": {"ωB97M-V": -79.4, "PW6B95-D3(BJ)": -72.3, "PBE0-D3(BJ)": -74.2, "r²SCAN-D4": -75.2, "range": "7.1 kJ/mol, 9% of their mean size", "signs": "agree"}, "entropy_at_298_K_J_mol_K": -143.9, "parting": ["Zr–Cl 2.40 Å, order 0.94", "H–N 1.02 Å, order 0.97"], "forming": ["Zr–N 2.47 Å, order 0.29", "H–Cl 3.14 Å, order 0.00"], "charge_on_the_first_reactants_atoms_e": -0.24}]}], "rates": {"no_saddle": "The methods enter only by the reaction's free energy, so their agreement says nothing of the rate's error.", "°C": [100, 200, 300, 400], "log10_rate_constant_cm3_per_molecule_and_s": {"ωB97M-V": [-22.7, -19.9, -18.0, -16.6], "PW6B95-D3(BJ)": [-23.4, -20.4, -18.4, -17.0], "PBE0-D3(BJ)": [-23.4, -20.4, -18.4, -17.0], "r²SCAN-D4": [-23.5, -20.5, -18.5, -17.0], "CCSD(T)": [-22.7, -19.9, -18.0, -16.6], "range": [0.8, 0.6, 0.5, 0.4]}, "ωB97M-V_log10_chance_per_collision": [-13.5, -10.7, -8.8, -7.5], "ωB97M-V_limited_at_300_°C_by": "the products' parting, so this is only a ceiling, and the need to line up can make the real rate far lower"}, "run_times": ["search over shapes, conformers and spins, with the learned potential OrbMol-v2, 4 runs (2 to 11 atoms): 10 to 34 s each on 4 vCPUs (AMD EPYC, Intel Xeon).", "ωB97X-D3(BJ) relaxations and vibrations, and single points in four functionals, in PySCF, 2 runs (9 to 11 atoms): 658 to 758 s each on 8 vCPUs (AMD EPYC).", "ωB97X-D3(BJ) relaxations and vibrations, and single points in four functionals, in PySCF, 2 runs (2 to 4 atoms): 8 to 16 s each on 4 vCPUs (AMD EPYC).", "search for a reaction's path, with the learned potential OrbMol-v2 (13 atoms): 230 s on 16 vCPUs (AMD EPYC).", "ωB97X-D3(BJ) single points along a path, in PySCF (13 atoms): 263 s on 8 vCPUs (Intel Xeon).", "ωB97X-D3(BJ) relaxation of a complex, its vibrations, and single points in four functionals, in PySCF (13 atoms): 718 s on 8 vCPUs (AMD EPYC).", "CCSD(T) in a triple-zeta basis, and MP2 in that and a quadruple-zeta one, in PySCF (9 atoms): 517 s on 8 vCPUs (AMD EPYC).", "CCSD(T) in a triple-zeta basis, and MP2 in that and a quadruple-zeta one, in PySCF, 2 runs (2 to 4 atoms): 4 to 8 s each on 4 vCPUs (AMD EPYC).", "CCSD(T) in a triple-zeta basis, and MP2 in that and a quadruple-zeta one, in PySCF (11 atoms): 772 s on 16 vCPUs (AMD EPYC)."]}